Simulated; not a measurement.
{"series": "Ordered monolayers: R = biphenyl-4-yl; bare wurtzite ZnO(10-10); 2.98 molecules per nm²", "what_changes": "the head", "about": "These values are gathered from the members' own records, and the series may have further members that aren't given here. A pair of members is compared in the methods that have both. The methods disagree on it if two put it in opposite orders, each by more than any stated margin, and it's otherwise too close to tell if one is within that margin. Signs are counted likewise. A percentage is null where the mean size is within the margin. Agreement between methods doesn't show that they're right.", "quantities": [{"quantity": "the energy of the equation, per molecule, in eV", "methods_and_checks": ["Plane-wave PAW DFT in VASP 6.6.1, at 0 K with no vibrations. rev-vdW-DF2 relaxed the structures, and r²SCAN+rVV10, optB88-vdW and BEEF-vdW are single points on those. These calculations missed our marks against measured monolayers, as their changes of work function are off by 69 to 87%, mostly too negative, and their energies are unchecked. A second, harder search of 55 random layers found a packing over 0.1 eV lower for 3 of them, by up to 0.3 eV (16%). It moved their changes of work function, which depend strongly on the packing, by about 0.14 eV (12%) on average, and by up to 1.6 eV."], "members": [{"member": "R–COOH → RCOO* + H*", "rev-vdW-DF2": -2.97, "r²SCAN+rVV10": -3.24, "optB88-vdW": -3.38, "BEEF-vdW": -2.69}, {"member": "R–PO(OH)₂ → RPO₃H* + H*", "rev-vdW-DF2": -3.78, "r²SCAN+rVV10": -4.08, "optB88-vdW": -4.16, "BEEF-vdW": -3.44}, {"member": "R–SH → RS* + H*", "rev-vdW-DF2": -2.65, "r²SCAN+rVV10": -2.86, "optB88-vdW": -2.98, "BEEF-vdW": -2.36}], "agreement": {"margin": 0.1, "all methods": {"on_each_member's_sign": {"agree": 3, "disagree": 0}, "on_each_pair's_order": {"agree": 3, "disagree": 0}}, "r²SCAN+rVV10 against rev-vdW-DF2": {"on_each_member's_sign": {"agree": 3, "disagree": 0}, "on_each_pair's_order": {"agree": 3, "disagree": 0}, "mean_difference": -0.26, "mean_absolute_difference_as_percent_of_the_mean_size": 8.3, "mean_absolute_difference_in_changes_between_members_as_percent_of_their_mean_size": 8.0}, "optB88-vdW against rev-vdW-DF2": {"on_each_member's_sign": {"agree": 3, "disagree": 0}, "on_each_pair's_order": {"agree": 3, "disagree": 0}, "mean_difference": -0.373, "mean_absolute_difference_as_percent_of_the_mean_size": 11.9, "mean_absolute_difference_in_changes_between_members_as_percent_of_their_mean_size": 7.1}, "BEEF-vdW against rev-vdW-DF2": {"on_each_member's_sign": {"agree": 3, "disagree": 0}, "on_each_pair's_order": {"agree": 3, "disagree": 0}, "mean_difference": 0.303, "mean_absolute_difference_as_percent_of_the_mean_size": 9.7, "mean_absolute_difference_in_changes_between_members_as_percent_of_their_mean_size": 5.3}}}, {"quantity": "the change of work function, in eV", "methods_and_checks": ["Plane-wave PAW DFT in VASP 6.6.1, at 0 K with no vibrations. rev-vdW-DF2 relaxed the structures, and r²SCAN+rVV10, optB88-vdW and BEEF-vdW are single points on those. These calculations missed our marks against measured monolayers, as their changes of work function are off by 69 to 87%, mostly too negative, and their energies are unchecked. A second, harder search of 55 random layers found a packing over 0.1 eV lower for 3 of them, by up to 0.3 eV (16%). It moved their changes of work function, which depend strongly on the packing, by about 0.14 eV (12%) on average, and by up to 1.6 eV."], "members": [{"member": "R–COOH → RCOO* + H*", "rev-vdW-DF2": -1.11, "r²SCAN+rVV10": -1.06, "optB88-vdW": -1.11, "BEEF-vdW": -1.02}, {"member": "R–PO(OH)₂ → RPO₃H* + H*", "rev-vdW-DF2": -0.55, "r²SCAN+rVV10": -0.47, "optB88-vdW": -0.56, "BEEF-vdW": -0.46}, {"member": "R–SH → RS* + H*", "rev-vdW-DF2": -0.71, "r²SCAN+rVV10": -0.63, "optB88-vdW": -0.71, "BEEF-vdW": -0.61}], "agreement": {"margin": 0.3, "all methods": {"on_each_member's_sign": {"agree": 3, "disagree": 0}, "on_each_pair's_order": {"agree": 2, "disagree": 0, "too_close_to_tell": 1}}, "r²SCAN+rVV10 against rev-vdW-DF2": {"on_each_member's_sign": {"agree": 3, "disagree": 0}, "on_each_pair's_order": {"agree": 2, "disagree": 0, "too_close_to_tell": 1}, "mean_difference": 0.07, "mean_absolute_difference_as_percent_of_the_mean_size": 8.9, "mean_absolute_difference_in_changes_between_members_as_percent_of_their_mean_size": 5.4}, "optB88-vdW against rev-vdW-DF2": {"on_each_member's_sign": {"agree": 3, "disagree": 0}, "on_each_pair's_order": {"agree": 2, "disagree": 0, "too_close_to_tell": 1}, "mean_difference": -0.00333, "mean_absolute_difference_as_percent_of_the_mean_size": 0.4, "mean_absolute_difference_in_changes_between_members_as_percent_of_their_mean_size": 1.8}, "BEEF-vdW against rev-vdW-DF2": {"on_each_member's_sign": {"agree": 3, "disagree": 0}, "on_each_pair's_order": {"agree": 2, "disagree": 0, "too_close_to_tell": 1}, "mean_difference": 0.0933, "mean_absolute_difference_as_percent_of_the_mean_size": 11.8, "mean_absolute_difference_in_changes_between_members_as_percent_of_their_mean_size": 1.8}}}]}